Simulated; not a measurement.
{"material": "Pnma ScAlO₃(110) on P6₃/mmc BN(0001)", "family": "junctions of semiconductors and insulators", "design": {"substrate": "BN", "film": "ScAlO3", "fit": 1}, "method": "One abrupt interface between two stoichiometric slabs in vacuum, at 0 K, with the film strained to the substrate. Indices are on the axes of each space group's standard setting. Each crystal was relaxed beforehand in r²SCAN+rVV10 in VASP. The learned potential PET-MAD ranked its faces and endings, and with D3 chose the arrangement, and but for magnetic metals and some other magnets set the film's thinning and inner displacements and each slab's far face, which DFT holds as they are. r²SCAN+rVV10 in our DFT code (PAW, 480 eV, dipole correction) relaxed up to 6 Å on each side of the interface, and the same atoms of each slab alone, for up to three pairs of endings. The values are those of the pair with the highest work of separation less the cost of its two cuts, which is the potential's less what the bare slabs gain in DFT. Band edges are those of the unstrained bulk crystals in HSE06, plus any spin–orbit shift from r²SCAN in VASP, lined up by the atoms' potentials in each slab's middle, and followed to the interface along any field there.", "check_against_measurements": {"summary": "The valence offsets were compared with published measurements on 103 pairs, whatever face was measured, and the conduction offsets on 40, many of them derived from measured gaps. They were 0.91 and 0.93 eV off (root mean square). Half of the valence offsets were within 0.38 eV, but 19 missed by over 1 eV, and the worst by 3.9 eV. Sorted afterwards, those with a face that is said to be made neutral by a partly filled plane, or with a warning of a field, did no better than predicting no change, and those with a gap of over 6 eV were about 1.2 eV off. The work and the dipole are unchecked. About a fifth of the library was added after this comparison: most of its magnets, ordered alloys and semimetals, every crystal of over 24 atoms, and those with Pr, Nd or a noble gas.", "properties": {"valence offset": {"bar": "missed, with a mean error in a change of 0.92 eV, against a bar of 0.35 and 1.76 for predicting no change", "least_change_taken_as_resolved": "0.95 eV"}, "conduction offset": {"bar": "missed, with a mean error in a change of 0.70 eV, against a bar of 0.35 and 1.42 for predicting no change", "least_change_taken_as_resolved": "0.95 eV"}}}, "warnings": ["Nothing tests how far the two crystals would react in time, or whether this interface could be grown. Other faces, endings or oxygen contents can give very different values."], "caution": "Some of these results are doubtful; see the notes after them.", "substrate": {"formula": "BN", "space_group": "P6_3/mmc", "lattice_lengths_A": [2.502, 2.502, 6.471], "face": "(0001)", "cells_in_the_ending": 1, "outer_planes_before_relaxing": "BN, BN at 3.2 Å", "on_the_relaxed_bare_face": "each element's outermost atom lies at a depth of 0.0 Å for B and 0.0 Å for N", "hse06_gap_eV": 5.52, "r2scan_rvv10_gap_without_spin_orbit_coupling_eV": 4.72, "spin_orbit_coupling_included": false, "bare_ionisation_energy_eV": 6.58, "bare_electron_affinity_eV": 1.07}, "film": {"formula": "ScAlO3", "space_group": "Pnma", "lattice_lengths_A": [5.224, 7.183, 4.926], "face": "(110)", "cells_in_the_ending": 1, "outer_planes_before_relaxing": "Sc, O₂ at 0.4 Å, O at 0.8 Å, Al₂ at 1.4 Å (the cut goes through a plane of ScO₄, and leaves it partly filled, with O₂)", "on_the_relaxed_bare_face": "each element's outermost atom lies at a depth of 0.0 Å for O, 0.2 Å for Sc and 1.4 Å for Al", "note": "The lattice lengths are the unstrained crystal's, and the bare levels the strained film's.", "hse06_gap_eV": 6.54, "r2scan_rvv10_gap_without_spin_orbit_coupling_eV": 5.15, "spin_orbit_coupling_included": false, "bare_ionisation_energy_eV": 7.39, "bare_electron_affinity_eV": 0.85}, "fit": "1 cell of ScAlO₃(110) on 8 of BN(0001), with [001] along [11-20], in 43.4 Å² and 186 atoms; the film is strained by +1.6% and −2.4% in the plane and +0.3% along its normal", "values": {"valence_offset_eV": -0.25, "conduction_offset_eV": 0.77, "work_of_separation_J_per_m2": 0.43, "shortest_distance_across_A": 2.54, "interface_dipole_eV": 0.55, "alignment": "straddling (type I), with the lower conduction edge in BN and the higher valence edge in BN"}, "standard_errors": {}, "definitions": {"valence_offset_eV": "The film's valence edge less the substrate's.", "conduction_offset_eV": "The film's conduction edge less the substrate's.", "work_of_separation_J_per_m2": "The energy to part the interface into two relaxed slabs, with the film still strained.", "shortest_distance_across_A": "The shortest distance between an atom of the substrate and one of the film.", "interface_dipole_eV": "How far joining raises the film's levels against the substrate's, from where a common vacuum level puts them."}, "search": ["the learned potential PET-MAD, with D3's dispersion, relaxed 32 placings of 2 pairs of endings, and has a work of separation of 0.42 J/m² for this one", "BN ends, before relaxing and in one cell of its face, in BN, BN at 3.2 Å", "ScAlO₃ ends, before relaxing and in one cell of its face, in Sc, O₂ at 0.4 Å, O at 0.8 Å, Al₂ at 1.4 Å (the cut goes through a plane of ScO₄, and leaves it partly filled, with O₂)"], "other_endings": ["in the same DFT with ScAlO₃ ending in O₂, ScO at 0.6 Å, Al₂ at 1.2 Å, ScO at 1.9 Å (the cut goes through a plane of ScO₃, and leaves it partly filled, with O₂), which ranks 0.11 J/m² behind: valence offset −2.38 eV, conduction offset −1.36 eV, dipole −0.44 eV and work of separation 0.35 J/m², with a bare ionisation energy of 8.52 eV for ScAlO₃ and O–B nearest across (its joined cell's furthest atom, of B, moved 0.61 Å)"], "bonding": "shortest distance across 2.54 Å (Sc–N, the film's atom first); contacts within 1.17 times their covalent radii and 0.7 Å of both atoms' shortest: Sc–N 2.3 per nm² at 2.54 Å", "structure": {"cell_A": [[5.005, 0.0, 0.0], [0.0, 8.668, 0.0], [0.0, 0.0, 51.84]], "symbols": "B N B N B N B N B N B N B N B N B N B N B N B N B N B N B N B N B N B N B N B N B N B N B N B N B N B N B N B N B N B N B N B N B N B N B N B N B N B N B N B N B N B N B N B N B N B N B N B N Sc O O O Al Al O Sc O O O O Sc O Al Al O Sc O O O O Sc O Al Al O Sc O O O O Sc O Al Al O Sc O O O O Sc O Al Al O Sc O O O O Sc O Al Al O Sc O O O O Sc O Al Al O Sc O O O O Sc O Al Al O Sc O O O O Sc O Al Al O O O Sc", "substrate_atoms": 96, "positions_from_the_learned_potential_A": [[0.02, 1.44, 6.65], [1.27, 0.72, 6.65], [1.24, 0.71, 9.97], [4.99, 1.44, 9.97], [0.0, 1.44, 13.34], [1.25, 0.72, 13.34], [1.25, 0.72, 16.58], [0.0, 1.44, 16.58], [5.0, 1.44, 19.93], [1.25, 0.72, 19.93], [1.24, 0.7, 23.32], [4.98, 1.43, 23.5], [2.52, 1.44, 6.65], [3.77, 0.72, 6.65], [3.74, 0.71, 9.97], [2.49, 1.44, 9.97], [2.5, 1.44, 13.34], [3.75, 0.72, 13.34], [3.75, 0.72, 16.58], [2.5, 1.44, 16.58], [2.5, 1.44, 19.93], [3.75, 0.72, 19.93], [3.72, 0.69, 23.31], [2.48, 1.42, 23.21], [1.27, 3.61, 6.65], [2.52, 2.89, 6.65], [2.49, 2.88, 9.97], [1.24, 3.6, 9.97], [1.25, 3.61, 13.34], [2.5, 2.89, 13.34], [2.5, 2.89, 16.58], [1.25, 3.61, 16.58], [1.25, 3.61, 19.93], [2.5, 2.88, 19.93], [2.48, 2.87, 23.2], [1.24, 3.59, 23.16], [0.02, 5.78, 6.65], [1.27, 5.06, 6.65], [1.24, 5.05, 9.97], [4.99, 5.77, 9.97], [0.0, 5.78, 13.34], [1.25, 5.06, 13.34], [1.25, 5.06, 16.58], [0.0, 5.78, 16.58], [5.0, 5.77, 19.93], [1.25, 5.05, 19.92], [1.23, 5.03, 23.23], [4.99, 5.76, 23.28], [3.77, 3.61, 6.65], [0.02, 2.89, 6.65], [5.0, 2.88, 9.97], [3.74, 3.6, 9.97], [3.75, 3.61, 13.34], [5.0, 2.89, 13.34], [5.0, 2.89, 16.58], [3.75, 3.61, 16.58], [3.75, 3.6, 19.93], [5.0, 2.88, 19.93], [4.99, 2.9, 23.34], [3.73, 3.59, 23.21], [2.52, 5.78, 6.65], [3.77, 5.06, 6.65], [3.74, 5.05, 9.97], [2.49, 5.77, 9.97], [2.5, 5.78, 13.34], [3.75, 5.06, 13.34], [3.75, 5.06, 16.58], [2.5, 5.78, 16.58], [2.5, 5.77, 19.93], [3.75, 5.05, 19.92], [3.73, 5.04, 23.24], [2.48, 5.76, 23.25], [1.27, 7.95, 6.65], [2.52, 7.22, 6.65], [2.49, 7.21, 9.97], [1.24, 7.94, 9.97], [1.25, 7.95, 13.34], [2.5, 7.22, 13.34], [2.5, 7.22, 16.58], [1.25, 7.95, 16.58], [1.25, 7.94, 19.93], [2.5, 7.22, 19.93], [2.49, 7.2, 23.27], [1.23, 7.93, 23.32], [3.77, 7.95, 6.65], [0.02, 7.22, 6.65], [5.0, 7.21, 9.97], [3.74, 7.94, 9.97], [3.75, 7.95, 13.34], [5.0, 7.22, 13.34], [5.0, 7.22, 16.58], [3.75, 7.95, 16.58], [3.75, 7.94, 19.93], [5.0, 7.22, 19.93], [4.98, 7.2, 23.31], [3.73, 7.93, 23.26], [0.26, 1.83, 44.93], [4.87, 8.6, 45.19], [2.24, 1.75, 44.76], [0.86, 3.88, 44.51], [2.44, 3.33, 43.81], [0.01, 7.65, 43.77], [4.11, 2.34, 43.3], [2.66, 0.7, 43.03], [3.16, 4.84, 43.17], [0.9, 6.39, 42.92], [3.47, 7.5, 42.91], [0.68, 0.3, 42.69], [0.08, 4.49, 42.74], [1.64, 2.68, 42.3], [0.07, 1.83, 41.72], [2.53, 6.14, 41.97], [3.56, 0.89, 41.19], [4.97, 7.74, 40.99], [4.46, 3.39, 40.95], [1.6, 4.91, 40.81], [4.06, 5.93, 40.77], [1.96, 7.45, 40.62], [2.48, 3.08, 40.43], [1.02, 1.24, 40.24], [2.55, 0.32, 39.7], [0.06, 4.68, 39.75], [4.1, 8.06, 39.14], [2.64, 6.28, 38.94], [3.15, 1.87, 38.84], [1.01, 3.38, 38.67], [3.52, 4.43, 38.64], [0.65, 5.94, 38.47], [0.14, 1.53, 38.37], [1.6, 8.42, 38.17], [0.05, 7.49, 37.6], [2.56, 3.15, 37.59], [3.52, 6.57, 37.02], [4.97, 4.78, 36.82], [4.47, 0.37, 36.72], [1.6, 1.89, 36.55], [4.1, 2.93, 36.53], [1.96, 4.44, 36.35], [2.47, 0.03, 36.25], [1.01, 6.91, 36.05], [2.56, 5.99, 35.48], [0.05, 1.66, 35.48], [4.1, 5.07, 34.9], [2.64, 3.28, 34.7], [3.15, 7.54, 34.6], [1.01, 0.39, 34.43], [3.52, 1.43, 34.4], [0.65, 2.94, 34.23], [0.14, 7.2, 34.14], [1.6, 5.42, 33.94], [0.05, 4.49, 33.36], [2.56, 0.16, 33.36], [3.52, 3.57, 32.78], [4.97, 1.78, 32.58], [4.47, 6.04, 32.48], [1.6, 7.56, 32.31], [4.1, 8.6, 32.29], [1.96, 1.44, 32.12], [2.47, 5.7, 32.02], [1.01, 3.92, 31.82], [2.56, 2.99, 31.26], [0.05, 7.31, 31.2], [4.09, 2.07, 30.71], [2.63, 0.23, 30.53], [3.15, 4.53, 30.33], [1.05, 6.05, 30.18], [3.51, 7.08, 30.14], [0.65, 8.6, 30.0], [0.13, 4.24, 29.98], [1.55, 2.42, 29.77], [0.04, 1.49, 29.24], [2.58, 5.85, 28.98], [3.47, 0.64, 28.66], [0.01, 7.51, 28.2], [4.44, 3.03, 28.29], [1.65, 4.49, 28.03], [4.2, 5.61, 28.02], [1.93, 7.16, 27.79], [2.47, 2.62, 27.95], [1.0, 0.98, 27.64], [2.65, 0.0, 27.15], [0.09, 4.34, 27.19], [4.21, 8.11, 26.43], [2.87, 1.6, 26.2], [0.2, 3.42, 25.76], [4.84, 1.47, 25.99]], "relaxed_positions_A": [[0.02, 1.44, 6.65], [1.27, 0.72, 6.65], [1.24, 0.71, 9.97], [4.99, 1.44, 9.97], [0.0, 1.44, 13.34], [1.25, 0.72, 13.34], [1.25, 0.72, 16.58], [0.0, 1.44, 16.58], [5.0, 1.44, 19.89], [1.25, 0.72, 19.9], [1.24, 0.71, 23.24], [4.98, 1.44, 23.4], [2.52, 1.44, 6.65], [3.77, 0.72, 6.65], [3.74, 0.71, 9.97], [2.49, 1.44, 9.97], [2.5, 1.44, 13.34], [3.75, 0.72, 13.34], [3.75, 0.72, 16.58], [2.5, 1.44, 16.58], [2.5, 1.44, 19.89], [3.75, 0.72, 19.9], [3.72, 0.7, 23.22], [2.48, 1.43, 23.14], [1.27, 3.61, 6.65], [2.52, 2.89, 6.65], [2.49, 2.88, 9.97], [1.24, 3.6, 9.97], [1.25, 3.61, 13.34], [2.5, 2.89, 13.34], [2.5, 2.89, 16.58], [1.25, 3.61, 16.58], [1.25, 3.61, 19.89], [2.5, 2.88, 19.89], [2.48, 2.89, 23.14], [1.23, 3.6, 23.11], [0.02, 5.78, 6.65], [1.27, 5.06, 6.65], [1.24, 5.05, 9.97], [4.99, 5.77, 9.97], [0.0, 5.78, 13.34], [1.25, 5.06, 13.34], [1.25, 5.06, 16.58], [0.0, 5.78, 16.58], [5.0, 5.77, 19.89], [1.25, 5.05, 19.89], [1.23, 5.04, 23.18], [4.98, 5.77, 23.22], [3.77, 3.61, 6.65], [0.02, 2.89, 6.65], [5.0, 2.88, 9.97], [3.74, 3.6, 9.97], [3.75, 3.61, 13.34], [5.0, 2.89, 13.34], [5.0, 2.89, 16.58], [3.75, 3.61, 16.58], [3.75, 3.61, 19.89], [5.0, 2.88, 19.89], [4.98, 2.91, 23.25], [3.73, 3.6, 23.15], [2.52, 5.78, 6.65], [3.77, 5.06, 6.65], [3.74, 5.05, 9.97], [2.49, 5.77, 9.97], [2.5, 5.78, 13.34], [3.75, 5.06, 13.34], [3.75, 5.06, 16.58], [2.5, 5.78, 16.58], [2.5, 5.77, 19.89], [3.75, 5.05, 19.89], [3.73, 5.05, 23.19], [2.48, 5.77, 23.19], [1.27, 7.95, 6.65], [2.52, 7.22, 6.65], [2.49, 7.21, 9.97], [1.24, 7.94, 9.97], [1.25, 7.95, 13.34], [2.5, 7.22, 13.34], [2.5, 7.22, 16.58], [1.25, 7.95, 16.58], [1.25, 7.94, 19.9], [2.5, 7.22, 19.9], [2.48, 7.21, 23.22], [1.23, 7.94, 23.26], [3.77, 7.95, 6.65], [0.02, 7.22, 6.65], [5.0, 7.21, 9.97], [3.74, 7.94, 9.97], [3.75, 7.95, 13.34], [5.0, 7.22, 13.34], [5.0, 7.22, 16.58], [3.75, 7.95, 16.58], [3.75, 7.94, 19.9], [5.0, 7.22, 19.9], [4.98, 7.21, 23.25], [3.73, 7.94, 23.2], [0.26, 1.84, 44.93], [4.87, 8.61, 45.19], [2.24, 1.76, 44.77], [0.87, 3.89, 44.52], [2.44, 3.34, 43.81], [0.02, 7.66, 43.78], [4.11, 2.35, 43.3], [2.67, 0.71, 43.03], [3.17, 4.85, 43.17], [0.9, 6.39, 42.93], [3.47, 7.5, 42.91], [0.68, 0.31, 42.7], [0.08, 4.5, 42.74], [1.64, 2.69, 42.3], [0.07, 1.84, 41.72], [2.53, 6.15, 41.97], [3.57, 0.9, 41.19], [4.97, 7.75, 41.0], [4.46, 3.4, 40.95], [1.6, 4.92, 40.81], [4.06, 5.94, 40.78], [1.96, 7.46, 40.62], [2.48, 3.09, 40.43], [1.02, 1.25, 40.25], [2.56, 0.33, 39.7], [0.06, 4.69, 39.75], [4.1, 8.07, 39.14], [2.64, 6.29, 38.94], [3.15, 1.88, 38.84], [1.01, 3.39, 38.67], [3.52, 4.44, 38.65], [0.65, 5.95, 38.47], [0.14, 1.54, 38.38], [1.6, 8.42, 38.18], [0.05, 7.5, 37.6], [2.56, 3.16, 37.6], [3.52, 6.58, 37.02], [4.97, 4.79, 36.82], [4.47, 0.38, 36.72], [1.6, 1.89, 36.55], [4.1, 2.94, 36.53], [1.97, 4.45, 36.36], [2.47, 0.04, 36.26], [1.01, 6.92, 36.06], [2.56, 6.0, 35.48], [0.06, 1.67, 35.48], [4.1, 5.07, 34.9], [2.64, 3.29, 34.7], [3.15, 7.55, 34.6], [1.01, 0.39, 34.43], [3.52, 1.44, 34.41], [0.65, 2.95, 34.24], [0.14, 7.21, 34.14], [1.6, 5.43, 33.94], [0.05, 4.5, 33.36], [2.56, 0.17, 33.36], [3.52, 3.58, 32.79], [4.97, 1.79, 32.59], [4.47, 6.05, 32.49], [1.6, 7.56, 32.31], [4.1, 8.61, 32.29], [1.97, 1.45, 32.12], [2.47, 5.71, 32.02], [1.01, 3.92, 31.82], [2.56, 3.0, 31.25], [0.05, 7.31, 31.2], [4.09, 2.08, 30.72], [2.63, 0.24, 30.52], [3.15, 4.54, 30.35], [1.05, 6.06, 30.19], [3.52, 7.08, 30.14], [0.65, 8.61, 30.0], [0.14, 4.24, 29.97], [1.56, 2.42, 29.76], [0.04, 1.49, 29.22], [2.58, 5.84, 28.98], [3.48, 0.65, 28.64], [0.02, 7.51, 28.21], [4.42, 3.03, 28.31], [1.64, 4.49, 28.05], [4.21, 5.6, 28.02], [1.95, 7.15, 27.79], [2.45, 2.61, 27.91], [1.0, 0.97, 27.63], [2.66, -0.01, 27.14], [0.09, 4.33, 27.2], [4.23, 8.09, 26.43], [2.88, 1.56, 26.17], [0.23, 3.36, 25.81], [4.86, 1.42, 25.93]], "largest_force_eV_per_A": 0.047}, "notes_on_the_results": {"warnings": ["ScAlO₃'s bare levels, and so the dipole, are those of its partly filled plane, and may be far from a real surface's. So may the line-up, where the crystals hardly bond."]}, "run_times": ["structure search with the learned potential PET-MAD and D3 (186 atoms): 842 s on 16 vCPUs (AMD EPYC).", "r²SCAN+rVV10 potentials and edges of a bulk crystal in our DFT code, 2 runs (4 to 20 atoms): 3 to 5 s each on 16 vCPUs (AMD EPYC).", "HSE06 band edges of a bulk crystal in our DFT code, 2 runs (4 to 20 atoms): 4 to 11 s each on 16 vCPUs (AMD EPYC).", "r²SCAN+rVV10 relaxation of a slab in our DFT code, 5 runs (90 to 186 atoms): 32 to 1,006 s each on 16 vCPUs (Intel Xeon).", "r²SCAN+rVV10 single point of a slab in our DFT code, 5 runs (90 to 186 atoms): 31 to 164 s each on 16 vCPUs (AMD EPYC, Intel Xeon)."]}